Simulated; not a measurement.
{"material": "Cmcm ZrSi₂(001) on R3c LiNbO₃(11-20)", "family": "metals on semiconductors and insulators", "design": {"substrate": "LiNbO3", "film": "ZrSi2", "fit": 1}, "method": "One abrupt interface between two stoichiometric slabs in vacuum, at 0 K, with the film strained to the substrate. Indices are on the axes of each space group's standard setting. Each crystal was relaxed beforehand in r²SCAN+rVV10 in VASP. The learned potential PET-MAD ranked its faces and endings, and with D3 chose the arrangement, and but for magnetic metals and some other magnets set the film's thinning and inner displacements and each slab's far face, which DFT holds as they are. r²SCAN+rVV10 in our DFT code (PAW, 480 eV, dipole correction) relaxed up to 6 Å on each side of the interface, and the same atoms of each slab alone, for up to three pairs of endings. The values are those of the pair with the highest work of separation less the cost of its two cuts, which is the potential's. That pair's bare substrate is then looked up in a table, made once beforehand, of the slabs that this library's calculations relaxed for the same cut of that face. The lowest in the same cell and on the same k-mesh is taken, unless one on another mesh, or in a smaller cell that tiles this one, is clearly lower. Any with more paired anions is passed over. The table's slab is run as it stands, in this cell and on this k-mesh, and here it's 0.10 J/m² lower than the search's own. So the work of separation, the substrate's bare levels and the dipole are that slab's. The bare film is the search's own, and may not be its lowest. The field that carries the joined cell's band edges to the interface is still fitted with the search's own slab. Band edges are those of the unstrained bulk crystals in HSE06, plus any spin–orbit shift, lined up by the atoms' potentials in each slab's middle, and followed to the interface along any field there. The spin–orbit shifts of LiNbO₃ are from r²SCAN in VASP.", "check_against_measurements": {"summary": "The barriers were compared with published measurements on 249 pairs, whatever face was measured and with a pair's two barriers related by its measured gap, and were 0.45 eV off for electrons and 0.53 for holes (root mean square), with the largest misses on wide gaps. Their differences between two substrates under one metal beat predicting none, though for electrons only narrowly without the gaps of over 5 eV, but those between two metals on one substrate didn't: they were 0.44 eV off against 0.38, though 70% of those measured at 0.2 eV or more had the right sign. The works were compared with those of 62 pairs, mostly from liquid drops on ceramics or glass and then raised by 28% (the median by which the solid metals' calculated surface energies exceed their liquids' measured surface tensions), and were 0.76 J/m² too high on average, most of all on nitrides, SiC and diamond, and their differences were worse than predicting none (1.04 against 0.54 J/m²). The dipole is unchecked. Where two metals' barriers were calculated to differ by 0.65 eV or more, the measured difference was typically a third of that, so a ranking of metals is the calculation's, and may not hold in real contacts. The 25 electron barriers that were calculated at 0.6 eV or less, with 1.5 eV or more for holes, were 0.5 eV too low on average. About a fifth of the library was added after this comparison: most of its magnets, ordered alloys and semimetals, every crystal of over 24 atoms, and those with Pr, Nd or a noble gas. Eleven electron barriers with those metals, seven of them Cr's, were then 0.77 eV off, or 0.43 without Cr on BN, which was 2.2 eV too low. Three more were stopped unfinished.", "properties": {"electron barrier": {"bar": "missed, with an error in a change of substrate of 0.63 eV, against a bar of 0.40 and 1.31 for predicting no change", "least_change_taken_as_resolved": "0.65 eV"}, "hole barrier": {"bar": "missed, with an error in a change of substrate of 0.80 eV, against a bar of 0.40 and 1.71 for predicting no change", "least_change_taken_as_resolved": "0.8 eV"}}, "failed": {"a barrier's change between two metals on one substrate": "an error of 0.44 eV, against a bar of 0.40 and 0.38 for predicting no change", "work of separation": "an error in a change of 1.04 J/m², against a bar of 0.45 and 0.54 for predicting no change"}}, "known_limit": "Against measurements of liquid metals on crystals with a gap, this method's works of separation did worse than predicting no change. They are those of ideal, clean faces, and can be many times the measured ones, above all on diamond, SiC and nitrides. Our DFT code often warns that a k-mesh, which is shifted off Γ, lacks the crystal's symmetry. For 107 bulk crystals with that warning, the HSE06 gaps were within 0.1 eV of VASP's. Its effect on the slabs is untested.", "warnings": ["Nothing tests how far the two crystals would react in time, or whether this interface could be grown. Other faces, endings or oxygen contents can give very different values."], "caution": "Some of these results are doubtful; see the notes after them.", "substrate": {"formula": "LiNbO3", "space_group": "R3c", "lattice_lengths_A": [5.112, 5.112, 13.817], "face": "(11-20)", "cells_in_the_ending": 1, "outer_planes_before_relaxing": "O₂, O at 0.3 Å, Li₂Nb₂ at 1.0 Å, O₂ at 1.8 Å", "on_the_relaxed_bare_face": "each element's outermost atom lies at a depth of 0.0 Å for O, 0.7 Å for Li and 1.1 Å for Nb", "hse06_gap_eV": 4.98, "r2scan_rvv10_gap_without_spin_orbit_coupling_eV": 4.02, "spin_orbit_coupling_included": true, "bare_ionisation_energy_eV": 8.64, "bare_electron_affinity_eV": 3.65}, "film": {"formula": "ZrSi2", "space_group": "Cmcm", "lattice_lengths_A": [3.682, 14.811, 3.664], "face": "(001)", "cells_in_the_ending": 1, "outer_planes_before_relaxing": "ZrSi₂, ZrSi₂ at 1.8 Å", "on_the_relaxed_bare_face": "each element's outermost atom lies at a depth of 0.0 Å for Si and 0.2 Å for Zr", "note": "The lattice lengths are the unstrained crystal's, and the bare levels the strained film's.", "bare_work_function_eV": 4.42}, "fit": "3 cells of ZrSi₂(001) on 2 of LiNbO₃(11-20), with [3-10] along [1-100], in 81.6 Å² and 223 atoms; the film is strained by +4.7% and −4.8% in the plane and +0.2% along its normal", "values": {"electron_barrier_eV": 0.54, "hole_barrier_eV": 4.44, "work_of_separation_J_per_m2": 1.38, "shortest_distance_across_A": 1.7, "interface_dipole_eV": 0.23}, "standard_errors": {}, "definitions": {"electron_barrier_eV": "The substrate's conduction edge less the Fermi level.", "hole_barrier_eV": "The Fermi level less the substrate's valence edge.", "work_of_separation_J_per_m2": "The energy to part the interface into two relaxed slabs, with the film still strained.", "shortest_distance_across_A": "The shortest distance between an atom of the substrate and one of the film.", "interface_dipole_eV": "How far joining raises the film's levels against the substrate's, from where a common vacuum level puts them."}, "search": ["the learned potential PET-MAD, with D3's dispersion, relaxed 32 placings of 2 pairs of endings, and has a work of separation of 1.78 J/m² for this one, against its own bare slabs", "LiNbO₃ ends, before relaxing and in one cell of its face, in O₂, O at 0.3 Å, Li₂Nb₂ at 1.0 Å, O₂ at 1.8 Å", "ZrSi₂ ends, before relaxing and in one cell of its face, in ZrSi₂, ZrSi₂ at 1.8 Å"], "other_endings": ["with LiNbO₃ ending in O, O at 0.7 Å, O at 1.0 Å, Li₂Nb₂ at 1.7 Å (the cut goes through a plane of O₃, and leaves it partly filled, with O), the search's own cells rank 0.08 J/m² behind in the same DFT, and that pair was taken no further"], "bonding": "shortest distance across 1.70 Å (Si–O, the film's atom first); contacts within 1.17 times their covalent radii and 0.7 Å of both atoms' shortest: Si–O 3.7 per nm² at 1.70–1.76 Å, Zr–O 4.9 per nm² at 2.00–2.36 Å, Si–Nb 3.7 per nm² at 2.67–3.11 Å, Zr–Nb 1.2 per nm² at 2.97 Å", "structure": {"cell_A": [[-4.778, 7.455, 0.0], [-6.163, -7.455, 0.0], [0.0, 0.0, 46.08]], "symbols": "O O O Li Li Nb Nb O O O O O O Li Li Nb Nb O O O O O O Li Li Nb Nb O O O O O O Li Li Nb Nb O O O O O O Li Li Nb Nb O O O O O O Li Li Nb Nb O O O O O O Li Li Nb Nb O O O O O O Li Li Nb Nb O O O O O O Li Li Nb Nb O O O O O O Li Li Nb Nb O O O O O O Li Li Nb Nb O O O O O O Li Li Nb Nb O O O O O O Li Li Nb Nb O O O O O O Li Li Nb Nb O O O O O O Li Li Nb Nb O O O O O O Li Li Nb Nb O O O Zr Si Si Zr Si Si Zr Si Si Zr Si Si Zr Si Si Zr Si Si Zr Si Si Zr Si Si Zr Si Si Zr Si Si Zr Si Si Zr Si Si Zr Si Si Zr Si Si Zr Si Si Zr Si Si Zr Si Si Zr Si Si Zr Si Si Zr Si Si Zr Si Si", "substrate_atoms": 160, "positions_from_the_learned_potential_A": [[-6.89, -0.92, 6.74], [-3.0, 2.19, 6.87], [-4.89, 4.11, 6.97], [-8.11, -3.66, 7.51], [-2.64, 0.3, 7.48], [-4.55, 2.32, 7.78], [-4.82, 5.93, 7.65], [-4.74, 0.36, 7.81], [-8.93, -2.02, 8.5], [-7.12, -4.77, 8.71], [-3.76, 2.8, 9.41], [-6.18, -1.84, 9.35], [-2.19, 0.34, 9.54], [-5.6, -0.09, 10.37], [-5.21, 3.83, 10.3], [-8.13, -1.64, 10.14], [-2.07, 2.08, 10.22], [-7.93, -3.35, 10.88], [-6.49, -5.72, 11.15], [-9.52, -0.95, 11.19], [-6.73, -0.99, 11.8], [-3.04, 1.81, 11.87], [-4.49, 4.07, 12.13], [-8.55, -3.73, 12.79], [-2.73, 0.0, 12.79], [-4.92, 2.1, 12.79], [-4.58, 5.83, 12.79], [-4.84, 0.35, 13.46], [-8.84, -1.94, 13.69], [-7.07, -4.7, 13.78], [-3.65, 2.76, 14.36], [-6.11, -1.94, 14.45], [-2.1, 0.35, 14.68], [-5.47, 0.0, 15.35], [-5.12, 3.73, 15.35], [-8.0, -1.62, 15.35], [-2.19, 2.1, 15.35], [-7.92, -3.38, 16.01], [-6.45, -5.66, 16.25], [-9.46, -0.97, 16.34], [-6.73, -0.97, 16.91], [-3.03, 1.79, 17.0], [-4.49, 4.07, 17.24], [-8.55, -3.73, 17.9], [-2.73, 0.0, 17.9], [-4.92, 2.1, 17.9], [-4.58, 5.83, 17.9], [-4.84, 0.35, 18.57], [-8.84, -1.94, 18.81], [-7.07, -4.7, 18.89], [-3.65, 2.76, 19.47], [-6.11, -1.94, 19.56], [-2.1, 0.35, 19.8], [-5.47, 0.0, 20.46], [-5.12, 3.73, 20.46], [-8.0, -1.62, 20.46], [-2.19, 2.1, 20.46], [-7.92, -3.38, 21.12], [-6.46, -5.68, 21.41], [-9.46, -0.97, 21.5], [-6.77, -0.99, 22.12], [-3.06, 1.86, 22.12], [-4.52, 4.12, 22.51], [-2.4, 3.69, 23.04], [-2.83, 0.08, 22.75], [-4.94, 2.14, 23.07], [-4.57, 5.94, 22.98], [-4.83, 0.33, 23.67], [-8.8, -1.91, 24.14], [-7.08, -4.71, 24.08], [-3.7, 2.74, 24.72], [-6.11, -1.88, 24.81], [-2.0, 0.31, 24.34], [-5.36, 0.33, 25.54], [-4.61, 4.25, 25.73], [-7.85, -1.69, 25.7], [-2.18, 1.84, 25.5], [-7.74, -3.63, 26.4], [-6.61, -6.45, 26.25], [-9.64, -1.74, 26.71], [-1.42, -0.92, 6.74], [-8.47, 2.19, 6.87], [-5.58, -3.34, 6.97], [-7.41, 3.79, 7.51], [-8.11, 0.3, 7.48], [-5.24, -5.13, 7.78], [-5.51, -1.53, 7.65], [-10.21, 0.36, 7.81], [-3.46, -2.02, 8.5], [-6.42, 2.68, 8.71], [-4.46, -4.66, 9.41], [-5.49, 5.62, 9.35], [-7.66, 0.34, 9.54], [-0.13, -0.09, 10.37], [-5.9, -3.63, 10.3], [-2.66, -1.64, 10.14], [-7.54, 2.08, 10.22], [-7.24, 4.1, 10.88], [-5.8, 1.73, 11.15], [-4.05, -0.95, 11.19], [-1.26, -0.99, 11.8], [-8.51, 1.81, 11.87], [-5.18, -3.38, 12.13], [-7.86, 3.73, 12.79], [-8.2, 0.0, 12.79], [-5.61, -5.35, 12.79], [-5.27, -1.62, 12.79], [-10.31, 0.35, 13.46], [-3.37, -1.94, 13.69], [-6.38, 2.76, 13.78], [-4.34, -4.7, 14.36], [-5.41, 5.52, 14.45], [-7.57, 0.35, 14.68], [-10.94, 0.0, 15.35], [-5.81, -3.73, 15.35], [-2.53, -1.62, 15.35], [-7.66, 2.1, 15.35], [-7.22, 4.07, 16.01], [-5.76, 1.79, 16.25], [-3.99, -0.97, 16.34], [-1.26, -0.97, 16.91], [-8.5, 1.79, 17.0], [-5.18, -3.38, 17.24], [-7.86, 3.73, 17.9], [-8.2, 0.0, 17.9], [-5.61, -5.35, 17.9], [-5.27, -1.62, 17.9], [-10.31, 0.35, 18.57], [-3.37, -1.94, 18.81], [-6.38, 2.76, 18.89], [-4.34, -4.7, 19.47], [-5.41, 5.52, 19.56], [-7.57, 0.35, 19.8], [-10.94, 0.0, 20.46], [-5.81, -3.73, 20.46], [-2.53, -1.62, 20.46], [-7.66, 2.1, 20.46], [-7.22, 4.07, 21.12], [-5.76, 1.81, 21.41], [-4.0, -1.0, 21.54], [-1.26, -0.97, 22.03], [-8.5, 1.85, 22.14], [-5.18, -3.37, 22.46], [-3.13, -3.78, 23.0], [-8.28, 0.06, 22.88], [-5.62, -5.32, 23.02], [-5.26, -1.56, 23.06], [-10.12, 0.36, 23.65], [-3.5, -1.98, 24.19], [-6.5, 2.45, 24.07], [-4.4, -4.71, 24.7], [-5.32, 5.75, 24.76], [-7.75, 0.28, 25.88], [-10.29, -0.22, 25.46], [-5.89, -3.79, 25.54], [-2.37, -1.28, 25.47], [-7.68, 2.5, 25.76], [-6.91, 4.16, 26.01], [-5.85, 1.82, 26.96], [-3.5, 0.31, 26.18], [-6.44, -6.77, 39.1], [-5.63, 2.77, 39.34], [-9.52, -1.42, 39.04], [-3.62, 3.82, 37.4], [-9.33, 1.52, 37.34], [-5.24, 6.0, 37.37], [-6.42, -6.79, 35.5], [-5.47, 3.05, 35.52], [-9.54, -1.49, 35.48], [-3.6, 3.84, 33.68], [-9.33, 1.48, 33.68], [-5.26, 5.99, 33.68], [-6.41, -6.78, 31.84], [-5.45, 3.06, 31.85], [-9.53, -1.48, 31.86], [-3.6, 3.84, 30.0], [-9.26, 1.52, 29.99], [-5.29, 6.03, 29.95], [-6.51, -6.6, 28.21], [-5.57, 2.97, 28.22], [-9.56, -1.3, 28.34], [-3.92, 0.69, 39.1], [-4.5, -4.68, 39.34], [-2.23, -1.42, 39.04], [-7.27, 3.82, 37.4], [-2.04, 1.52, 37.34], [-4.11, -1.45, 37.37], [-3.9, 0.67, 35.5], [-4.34, -4.4, 35.52], [-2.24, -1.49, 35.48], [-7.24, 3.84, 33.68], [-2.03, 1.48, 33.68], [-4.13, -1.46, 33.68], [-3.9, 0.67, 31.88], [-4.34, -4.42, 31.85], [-2.25, -1.48, 31.88], [-7.28, 3.82, 30.05], [-2.08, 1.54, 30.09], [-4.12, -1.42, 29.91], [-3.84, 0.79, 28.2], [-4.3, -4.56, 28.05], [-2.26, -1.46, 28.29], [-7.57, 0.69, 39.1], [-1.98, 2.77, 39.34], [-5.87, -1.42, 39.04], [-6.13, -3.64, 37.4], [-5.69, 1.52, 37.34], [-7.76, -1.45, 37.37], [-7.55, 0.67, 35.5], [-7.99, -4.4, 35.52], [-5.89, -1.49, 35.48], [-6.11, -3.62, 33.68], [-5.68, 1.48, 33.68], [-7.77, -1.46, 33.68], [-7.54, 0.67, 31.87], [-7.98, -4.38, 31.85], [-5.89, -1.5, 31.87], [-6.12, -3.67, 29.96], [-5.67, 1.47, 30.08], [-7.7, -1.45, 29.97], [-7.46, 0.68, 28.19], [-8.12, -4.37, 27.97], [-5.93, -1.53, 28.25]], "relaxed_positions_A": [[-6.89, -0.92, 6.74], [-3.0, 2.19, 6.87], [-4.89, 4.11, 6.97], [-8.11, -3.66, 7.51], [-2.64, 0.3, 7.48], [-4.55, 2.32, 7.78], [-4.82, 5.93, 7.65], [-4.74, 0.36, 7.81], [-8.93, -2.02, 8.5], [-7.12, -4.77, 8.71], [-3.76, 2.8, 9.41], [-6.18, -1.84, 9.35], [-2.19, 0.34, 9.54], [-5.6, -0.09, 10.37], [-5.21, 3.83, 10.3], [-8.13, -1.64, 10.14], [-2.07, 2.08, 10.22], [-7.93, -3.35, 10.88], [-6.49, -5.72, 11.15], [-9.52, -0.95, 11.19], [-6.73, -0.99, 11.8], [-3.04, 1.81, 11.87], [-4.49, 4.07, 12.13], [-8.55, -3.73, 12.79], [-2.73, 0.0, 12.79], [-4.92, 2.1, 12.79], [-4.58, 5.83, 12.79], [-4.84, 0.35, 13.46], [-8.84, -1.94, 13.69], [-7.07, -4.7, 13.78], [-3.65, 2.76, 14.36], [-6.11, -1.94, 14.45], [-2.1, 0.35, 14.68], [-5.47, 0.0, 15.35], [-5.12, 3.73, 15.35], [-8.0, -1.62, 15.35], [-2.19, 2.1, 15.35], [-7.92, -3.38, 16.01], [-6.45, -5.66, 16.25], [-9.46, -0.97, 16.34], [-6.73, -0.97, 16.91], [-3.03, 1.79, 17.0], [-4.49, 4.07, 17.24], [-8.55, -3.73, 17.9], [-2.73, 0.0, 17.9], [-4.92, 2.1, 17.9], [-4.58, 5.83, 17.9], [-4.84, 0.35, 18.57], [-8.84, -1.94, 18.81], [-7.07, -4.7, 18.89], [-3.65, 2.76, 19.47], [-6.11, -1.94, 19.56], [-2.1, 0.35, 19.8], [-5.47, 0.0, 20.46], [-5.12, 3.73, 20.46], [-8.0, -1.62, 20.46], [-2.19, 2.1, 20.46], [-7.92, -3.38, 21.12], [-6.47, -5.66, 21.38], [-9.48, -0.99, 21.46], [-6.77, -0.98, 22.06], [-3.08, 1.85, 22.08], [-4.53, 4.11, 22.51], [-2.42, 3.72, 23.1], [-2.85, 0.07, 22.74], [-4.99, 2.15, 23.09], [-4.55, 5.93, 23.0], [-4.87, 0.31, 23.66], [-8.82, -1.86, 24.11], [-7.14, -4.73, 24.05], [-3.72, 2.72, 24.7], [-6.18, -1.97, 24.72], [-2.02, 0.27, 24.33], [-5.4, 0.39, 25.56], [-4.62, 4.24, 25.74], [-7.86, -1.67, 25.73], [-2.21, 1.79, 25.49], [-7.77, -3.66, 26.4], [-6.65, -6.4, 26.24], [-9.62, -1.72, 26.69], [-1.42, -0.92, 6.74], [-8.47, 2.19, 6.87], [-5.58, -3.34, 6.97], [-7.41, 3.79, 7.51], [-8.11, 0.3, 7.48], [-5.24, -5.13, 7.78], [-5.51, -1.53, 7.65], [-10.21, 0.36, 7.81], [-3.46, -2.02, 8.5], [-6.42, 2.68, 8.71], [-4.46, -4.66, 9.41], [-5.49, 5.62, 9.35], [-7.66, 0.34, 9.54], [-0.13, -0.09, 10.37], [-5.9, -3.63, 10.3], [-2.66, -1.64, 10.14], [-7.54, 2.08, 10.22], [-7.24, 4.1, 10.88], [-5.8, 1.73, 11.15], [-4.05, -0.95, 11.19], [-1.26, -0.99, 11.8], [-8.51, 1.81, 11.87], [-5.18, -3.38, 12.13], [-7.86, 3.73, 12.79], [-8.2, 0.0, 12.79], [-5.61, -5.35, 12.79], [-5.27, -1.62, 12.79], [-10.31, 0.35, 13.46], [-3.37, -1.94, 13.69], [-6.38, 2.76, 13.78], [-4.34, -4.7, 14.36], [-5.41, 5.52, 14.45], [-7.57, 0.35, 14.68], [-10.94, 0.0, 15.35], [-5.81, -3.73, 15.35], [-2.53, -1.62, 15.35], [-7.66, 2.1, 15.35], [-7.22, 4.07, 16.01], [-5.76, 1.79, 16.25], [-3.99, -0.97, 16.34], [-1.26, -0.97, 16.91], [-8.5, 1.79, 17.0], [-5.18, -3.38, 17.24], [-7.86, 3.73, 17.9], [-8.2, 0.0, 17.9], [-5.61, -5.35, 17.9], [-5.27, -1.62, 17.9], [-10.31, 0.35, 18.57], [-3.37, -1.94, 18.81], [-6.38, 2.76, 18.89], [-4.34, -4.7, 19.47], [-5.41, 5.52, 19.56], [-7.57, 0.35, 19.8], [-10.94, 0.0, 20.46], [-5.81, -3.73, 20.46], [-2.53, -1.62, 20.46], [-7.66, 2.1, 20.46], [-7.22, 4.07, 21.12], [-5.77, 1.83, 21.39], [-4.0, -1.01, 21.48], [-1.26, -0.99, 22.01], [-8.5, 1.82, 22.1], [-5.17, -3.39, 22.42], [-3.14, -3.81, 23.05], [-8.25, 0.06, 22.93], [-5.64, -5.29, 23.04], [-5.29, -1.59, 23.08], [-10.15, 0.37, 23.61], [-3.52, -2.01, 24.18], [-6.52, 2.47, 24.06], [-4.43, -4.77, 24.66], [-5.32, 5.77, 24.77], [-7.71, 0.28, 25.87], [-10.29, -0.16, 25.46], [-5.87, -3.87, 25.64], [-2.38, -1.34, 25.47], [-7.72, 2.54, 25.83], [-6.79, 4.19, 26.05], [-5.82, 1.82, 26.97], [-3.52, 0.27, 26.18], [-6.52, -6.77, 39.11], [-5.71, 2.78, 39.35], [-9.6, -1.42, 39.05], [-3.7, 3.82, 37.41], [-9.41, 1.52, 37.34], [-5.32, 6.01, 37.38], [-6.5, -6.78, 35.5], [-5.55, 3.05, 35.53], [-9.62, -1.49, 35.48], [-3.68, 3.84, 33.69], [-9.41, 1.49, 33.69], [-5.34, 5.99, 33.69], [-6.48, -6.76, 31.83], [-5.56, 3.03, 31.86], [-9.61, -1.48, 31.83], [-3.7, 3.83, 29.96], [-9.32, 1.58, 29.96], [-5.35, 6.02, 30.0], [-6.53, -6.62, 28.22], [-5.66, 3.02, 28.21], [-9.64, -1.35, 28.35], [-4.0, 0.69, 39.11], [-4.58, -4.68, 39.35], [-2.31, -1.42, 39.05], [-7.35, 3.82, 37.41], [-2.12, 1.52, 37.34], [-4.19, -1.45, 37.38], [-3.98, 0.67, 35.5], [-4.42, -4.4, 35.53], [-2.32, -1.49, 35.48], [-7.32, 3.84, 33.69], [-2.11, 1.49, 33.69], [-4.21, -1.46, 33.69], [-3.96, 0.7, 31.89], [-4.44, -4.43, 31.86], [-2.34, -1.48, 31.87], [-7.36, 3.84, 30.05], [-2.14, 1.53, 30.03], [-4.18, -1.4, 29.94], [-3.94, 0.78, 28.19], [-4.4, -4.45, 28.02], [-2.32, -1.44, 28.31], [-7.65, 0.69, 39.11], [-2.06, 2.78, 39.35], [-5.95, -1.42, 39.05], [-6.22, -3.64, 37.41], [-5.77, 1.52, 37.34], [-7.84, -1.45, 37.38], [-7.63, 0.67, 35.5], [-8.07, -4.4, 35.53], [-5.97, -1.49, 35.48], [-6.19, -3.62, 33.69], [-5.76, 1.49, 33.69], [-7.85, -1.46, 33.69], [-7.63, 0.69, 31.86], [-8.08, -4.42, 31.84], [-5.97, -1.49, 31.85], [-6.21, -3.65, 29.97], [-5.72, 1.48, 30.07], [-7.76, -1.43, 29.95], [-7.51, 0.73, 28.18], [-8.17, -4.35, 27.96], [-5.96, -1.52, 28.19]], "largest_force_eV_per_A": 0.061}, "notes_on_the_results": {"warnings": ["The joined cell has rearranged, moving an atom of O in LiNbO₃ by 1.4 Å, and another search could end elsewhere.", "Alone, the slab of LiNbO₃ has rearranged, moving an atom of O by 2.1 Å. Its bare levels are that slab's, and the work is measured against it.", "The method joins the film to the table's slab again only where under 0.5 J/m² of work is left, so this joined cell is the search's own, and may not be the lowest. A lower one would have a higher work, and could have another line-up and dipole.", "The comparison with measurements had each search's own bare slabs and joined cell, so it doesn't test a work that is found this way.", "The comparison with measurements had no search of the whole zone, and took every spin–orbit shift from r²SCAN, so it doesn't test how the edges of LiNbO₃ are found here."]}, "run_times": ["structure search with the learned potential PET-MAD and D3 (223 atoms): 530 s on 16 vCPUs (AMD EPYC).", "r²SCAN+rVV10 potentials and edges of a bulk crystal in our DFT code (10 atoms): 6 s on 16 vCPUs (AMD EPYC).", "HSE06 band edges of a bulk crystal in our DFT code (10 atoms): 9 s on 16 vCPUs (AMD EPYC).", "r²SCAN+rVV10 relaxation of a slab in our DFT code, 5 runs (63 to 223 atoms): 43 to 835 s each on 16 vCPUs (AMD EPYC).", "r²SCAN+rVV10 single point of a slab in our DFT code, 2 runs (223 atoms): 209 to 302 s each on 60 vCPUs (AMD EPYC).", "r²SCAN+rVV10 single point of a slab in our DFT code, 3 runs (63 to 160 atoms): 20 to 200 s each on 16 vCPUs (AMD EPYC).", "r²SCAN+rVV10 single point of the table's slab in our DFT code (160 atoms): 240 s on 16 vCPUs (AMD EPYC).", "HSE06 band edges of LiNbO₃, at listed points and over the zone, in our DFT code (10 atoms): 19 s on 16 vCPUs (AMD EPYC)."]}